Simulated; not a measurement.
{"property": "nucleation of a metal on a surface: a small cluster, flat against heaped", "metal": "Au", "atoms": 5, "substrate": "bare monoclinic HfO₂(-111)", "series": ["Au clusters on bare monoclinic HfO₂(-111), by the number of atoms", "Clusters of 5 atoms on bare monoclinic HfO₂(-111), by the metal", "Clusters of 5 Au atoms, by the substrate"], "slab": "The slab was cut from the bulk crystal, with 3 trilayers, of which the lowest is held. Its back is bare and relaxed. Its cell has 108 atoms.", "method": "Plane-wave PAW DFT, with a dipole correction, a 2×2 k-mesh and 0.03 eV of Gaussian smearing, from which the energies are extrapolated to none. r²SCAN+rVV10 (cutoff 570 eV) chose the structures. PBEsol (510 eV) and rev-vdW-DF2 (510 eV) relaxed those again wherever they give a value, with no wider search. All are on r²SCAN+rVV10's lattice. In the DFT code each final energy had a search for lower electronic states with collinear spins, which doesn't try every magnetic order. There is no spin–orbit, zero-point or thermal term, and no vibrations were calculated. The free atom is in each method's lowest state, which needn't be the real atom's.", "search": "The learned potentials PET-MAD-S v1.6.0 and PET-OMat-S v1.0.0 (with D3) and a third one relaxed 490 random, grown and altered starts, and any that split or came within 4.3 Å of its periodic image was dropped. r²SCAN+rVV10 at 450 eV on a 1×1 k-mesh shifted off Γ began to relax 26 of their low structures, and went on with 9, of which 4 had the full settings. A potential also chose some of the relaxations' steps, but every structure here ends on DFT's own forces (at most 0.06 eV/Å, or 0.08 in the other relaxed methods).", "definitions": "A cluster is heaped if an atom sits on top of others, or stands over 1.2 Å above one and clearly further from the slab, so an upright one counts. Any other is called flat, and can be tilted, puckered or even three-dimensional. Either may be a saddle. One under which a bond of the slab has parted counts apart, as reacted. Reactions, alloying and defects weren't searched for. But for their difference, the energies are of the lower of flat and heaped, and a positive binding is a gain.", "known_errors": "This method missed our own marks against measurements. In r²SCAN+rVV10, dimers' binding on metals had a median error of 47% (0.09 eV; always guessing the measured median gives 34%), too strong in 6 of 14, with the right sign in 10 of 11 changes over 0.1 eV. Lone atoms' binding, nearly all on metals, had a median error of 26% (0.53 eV; always guessing the measured median gives 15%), too strong in 21 of 26, with the right sign in 48 of 62 changes over 0.1 eV. Whether the flat cluster of six is the lower gave the observed wetting in 50 of 59 pairs, and wrongly said 'wets' in 9 and 'does not wet' in 0, while guessing that metals alone are wetted gets 50. No nitride, silica or passivated face was among these. A search of twice the effort from another seed, on 25 random pairs of this sort, ended over 0.1 eV lower for 8 of 129 structures and as much higher for 1 (by at most 1.2 eV, or 11% of that one's binding against free atoms). It found 6 forms that the first hadn't, and missed 3. With a denser mesh (and a metal one layer thicker) or a wider sheet, the binding per atom of 12 clusters of four against free atoms moved by at most 0.09 eV (2%). Heaped less flat moved by at most 0.11 eV (10% of its mean size), but for one case whose new search missed the lowest heap, by 2.0 eV.", "doubts": ["Some of these results are doubtful; see the notes after them."], "energies_eV": {"heaped less flat, for the whole cluster (positive if flat is lower)": {"r²SCAN+rVV10": 0.01, "PBEsol": -0.08, "rev-vdW-DF2": -0.06}, "binding per atom, against lone adatoms": {"r²SCAN+rVV10": 1.12, "PBEsol": 1.28, "rev-vdW-DF2": 1.14}, "binding of the last atom, against a lone adatom": {"r²SCAN+rVV10": 0.86, "PBEsol": 1.09, "rev-vdW-DF2": 0.91}, "energy per atom over the bulk metal": {"r²SCAN+rVV10": 1.21, "PBEsol": 1.21, "rev-vdW-DF2": 1.09}, "binding per atom, against free atoms": {"r²SCAN+rVV10": 2.61, "PBEsol": 2.52, "rev-vdW-DF2": 2.28}, "binding against two clusters, of 3 and 2 atoms": {"r²SCAN+rVV10": 0.79, "PBEsol": 0.95, "rev-vdW-DF2": 0.76}}, "agreement_on_the_sign": {"heaped less flat, for the whole cluster (positive if flat is lower)": "too close to tell, as a value is within 0.05 eV of zero", "binding per atom, against lone adatoms": "all 3 methods agree"}, "reacted_over_the_lowest_intact_in_r²SCAN+rVV10_eV": -0.15, "structures_in_r²SCAN+rVV10": {"surface_cell_ang": [[11.87, 0.0], [-4.94, 11.03]], "flat": {"shape": "planar", "raised_atoms": 0, "distances_between_neighbours_ang": [2.57, 2.58, 2.59, 2.68, 2.71, 2.8, 2.89], "each_atom's_nearest_in_the_slab_ang": ["Hf 2.93, O 3.23, O 3.24, O 3.28", "O 2.14", "Hf 2.95, O 3.21, O 3.29", "O 2.17", "O 2.92, Hf 3.16"], "heights_over_the_clean_slab's_highest_atom_but_H_ang": [1.93, 1.16, 1.57, 1.29, 1.9], "largest_move_of_a_slab_atom_but_H_ang": 0.31, "bader_charge_e": -0.2, "atoms'_Hirshfeld_moments_muB": [0.3, 0.1, 0.2, 0.1, 0.2], "moment_of_the_cell_muB": 1.0, "highest_filled_and_lowest_empty_level_on_the_mesh_from_the_vacuum_eV": [-5.1, -4.54], "binding_within_the_cluster_lifted_off_and_frozen_eV": 9.29, "binding_of_that_frozen_cluster_to_the_slab_eV": 3.75, "distance_to_its_periodic_image_ang": 7.4, "atoms_from_its_middle_ang": ["Au 1.33 1.32 0.36", "Au -0.80 -2.50 -0.41", "Au -1.00 0.05 0.00", "Au -0.96 2.61 -0.28", "Au 1.43 -1.48 0.33"], "nearest_slab_atoms_ang": ["O -2.49 -3.17 -1.55", "O -1.79 4.18 -1.54", "O 0.44 -4.15 -2.06", "O 1.15 3.39 -2.11", "O 1.20 -0.45 -2.40", "Hf 2.27 1.45 -2.42", "Hf -0.69 3.38 -3.11", "Hf -0.81 -0.04 -2.94", "O -2.00 1.77 -2.95", "Hf -1.37 -3.99 -3.10", "O -0.42 -2.06 -3.49", "Hf 1.66 -2.50 -2.65", "O -2.76 -0.61 -2.60", "O 3.83 0.56 -1.57"]}, "heaped": {"shape": "three-dimensional", "raised_atoms": 1, "distances_between_neighbours_ang": [2.52, 2.57, 2.57, 2.69, 2.75, 2.96], "each_atom's_nearest_in_the_slab_ang": ["O 3.09, Hf 3.10, O 3.50", "O 2.20", "O 2.12", "O 3.83", "O 2.18"], "heights_over_the_clean_slab's_highest_atom_but_H_ang": [1.65, 1.81, 1.7, 3.2, 1.02], "largest_move_of_a_slab_atom_but_H_ang": 0.36, "bader_charge_e": -0.21, "atoms'_Hirshfeld_moments_muB": [0.1, 0.3, 0.2, 0.3, 0.0], "moment_of_the_cell_muB": 1.0, "highest_filled_and_lowest_empty_level_on_the_mesh_from_the_vacuum_eV": [-4.76, -4.18], "binding_within_the_cluster_lifted_off_and_frozen_eV": 8.42, "binding_of_that_frozen_cluster_to_the_slab_eV": 4.61, "distance_to_its_periodic_image_ang": 8.3, "atoms_from_its_middle_ang": ["Au -0.47 -0.56 -0.22", "Au 2.45 -0.11 -0.07", "Au -1.13 2.11 -0.17", "Au 0.77 1.26 1.33", "Au -1.62 -2.71 -0.86"], "nearest_slab_atoms_ang": ["O -2.10 2.98 -1.85", "O -2.72 -4.32 -1.84", "O 3.60 -0.71 -1.84", "Hf -1.06 -1.31 -3.17", "Hf 1.97 0.20 -2.77", "O -3.07 -1.87 -3.16", "O 0.88 2.10 -2.41", "O 1.00 -1.76 -2.67", "O -0.67 -3.31 -3.82", "Hf -0.98 2.12 -3.36"]}, "reacted": {"shape": "planar", "distances_between_neighbours_ang": [2.53, 2.6, 2.61, 2.68, 2.76, 2.83, 2.93], "each_atom's_nearest_in_the_slab_ang": ["O 2.18", "O 2.17", "O 2.82, Hf 3.09", "Hf 3.13, O 3.26, O 3.40, O 3.41", "O 2.13"], "heights_over_the_clean_slab's_highest_atom_but_H_ang": [1.12, 1.46, 1.57, 1.78, 1.14], "slab_bonds_parted": {"Hf–O": 1}, "largest_move_of_a_slab_atom_but_H_ang": 1.07, "bader_charge_e": -0.24, "atoms'_Hirshfeld_moments_muB": [0.2, 0.2, 0.2, 0.1, 0.0], "moment_of_the_cell_muB": 1.0, "highest_filled_and_lowest_empty_level_on_the_mesh_from_the_vacuum_eV": [-5.0, -4.42], "distance_to_its_periodic_image_ang": 7.2, "atoms_from_its_middle_ang": ["Au 0.64 -2.57 -0.30", "Au 0.59 1.86 0.05", "Au 1.95 -0.36 0.16", "Au -0.87 -0.46 0.36", "Au -2.31 1.53 -0.27"], "nearest_slab_atoms_ang": ["O -3.02 3.18 -1.42", "O 0.10 3.40 -1.39", "O -0.51 -4.06 -1.39", "Hf -1.95 0.02 -2.54", "O 3.18 -1.37 -2.17", "O -0.82 -1.64 -2.68", "O -0.05 0.81 -2.69", "Hf 1.17 -0.95 -2.77", "Hf 1.17 2.49 -2.89", "O 3.03 2.47 -1.92", "O 1.55 -2.92 -3.38", "O 2.39 -4.86 -1.89", "O -3.88 0.86 -3.19"]}}, "lone_adatom": {"binding_against_the_free_atom_eV": {"r²SCAN+rVV10": 1.49, "PBEsol": 1.25, "rev-vdW-DF2": 1.14}, "in_r²SCAN+rVV10": {"each_atom's_nearest_in_the_slab_ang": ["O 2.19"], "heights_over_the_clean_slab's_highest_atom_but_H_ang": [1.06], "largest_move_of_a_slab_atom_but_H_ang": 0.38, "bader_charge_e": -0.11, "atoms'_Hirshfeld_moments_muB": [0.7], "moment_of_the_cell_muB": 1.0, "highest_filled_and_lowest_empty_level_on_the_mesh_from_the_vacuum_eV": [-5.52, -4.09]}}, "free_atom's_unpaired_electrons": {"r²SCAN+rVV10": 1.0, "PBEsol": 1.0, "rev-vdW-DF2": 1.0, "HSE06+D3(BJ)": 1.0}, "bulk_metal_cohesive_energy_eV": {"r²SCAN+rVV10": 3.82, "PBEsol": 3.73, "rev-vdW-DF2": 3.37}, "clean_slab_in_r²SCAN+rVV10": {"band_edges_from_the_vacuum_on_a_2x2_mesh_through_Gamma_eV": [-6.84, -2.35]}, "other_runs": "Those of the lone adatom, the clean slab and the other references are in this pair's record of two atoms, and each smaller cluster's in its own.", "notes_on_the_results": {"doubts": ["With 5 Au a reacted structure lies lower in r²SCAN+rVV10, so the intact ones that the energies use are only metastable."]}, "run_times": ["relaxations with a learned potential, and not DFT, 5 runs (113 atoms): 1 to 30 s each on one shared H100.", "search for a cluster's structures on the learned potential PET-MAD-S v1.6.0 (113 atoms): 942 s on 8 vCPUs (AMD EPYC).", "search for a cluster's structures on the learned potential PET-OMat-S v1.0.0 (113 atoms): 772 s on 8 vCPUs (AMD EPYC).", "r²SCAN+rVV10 points of a first look at a cluster, in the DFT code, 14 runs (113 atoms): 165 to 256 s each on 8 vCPUs (AMD EPYC).", "r²SCAN+rVV10 points of a first look at a cluster (first steps chosen on PET-MAD-S v1.6.0, corrected to them), in the DFT code, 8 runs (113 atoms): 244 to 329 s each on 8 vCPUs (AMD EPYC).", "r²SCAN+rVV10 points of a first look at a cluster (first steps chosen on PET-OMat-S v1.0.0, corrected to them), in the DFT code, 4 runs (113 atoms): 245 to 268 s each on 8 vCPUs (AMD EPYC).", "r²SCAN+rVV10 points that relax a cluster, in the DFT code, 6 runs (113 atoms): 201 to 421 s each on 8 vCPUs (AMD EPYC).", "r²SCAN+rVV10 points that relax a cluster (first steps chosen on PET-MAD-S v1.6.0, corrected to them), in the DFT code, 2 runs (113 atoms): 203 to 458 s each on 8 vCPUs (AMD EPYC).", "r²SCAN+rVV10 points that relax a cluster (first steps chosen on PET-OMat-S v1.0.0, corrected to them), in the DFT code (113 atoms): 431 s on 8 vCPUs (AMD EPYC).", "r²SCAN+rVV10 points that relax a cluster, with the search for lower states, in the DFT code, 3 runs (113 atoms): 1,235 to 2,279 s each on 16 vCPUs (AMD EPYC).", "r²SCAN+rVV10 points that relax a cluster, with the search for lower states (first steps chosen on PET-MAD-S v1.6.0, corrected to them), in the DFT code (113 atoms): 1,889 s on 16 vCPUs (AMD EPYC).", "PBEsol points that relax a cluster, with the search for lower states, in the DFT code, 2 runs (113 atoms): 637 to 664 s each on 16 vCPUs (Intel Xeon).", "rev-vdW-DF2 points that relax a cluster, with the search for lower states, in the DFT code, 2 runs (113 atoms): 935 to 1,097 s each on 16 vCPUs (AMD EPYC, Intel Xeon).", "r²SCAN+rVV10 single points of a cluster lifted off its slab, with the search for lower states, in the DFT code, 2 runs (5 atoms): 118 to 143 s each on 8 vCPUs (AMD EPYC)."]}